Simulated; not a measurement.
{"formula": "Ba5Ga3", "space_group": "I4/mcm", "property": "magnetic ground state among collinear orders", "method": {"name": "r²SCAN", "program": "dft", "known_error": "On metals with no moment on V to Ni or in an f shell in our tests, it told rightly whether a magnet has a net moment or is an antiferromagnet in 4 of 7, gave moments to 7 of 18 that have no magnetic order, and made weak magnets' moments several times too large. Its competing phases and elements may have used any of our builds. Put on one zero, their energies agreed within 0.13 meV per atom in nine of ten, but about one magnetic run in fifty ended in another state."}, "notes": ["The moments are spins alone, and a site's is that within a sphere whose radius is about 0.4 of its atom's shortest bond.", "A label such as Ba1 counts that element's sites, in the structure's order.", "The polarisation is averaged over about 0.1 eV."], "caution": "Some of these results are doubtful; see the notes after them.", "structure": {"cell": {"a": 8.66, "c": 17.319}, "sites": [["Ba", "4c", 0, 0, 0], ["Ba", "16l", 0.1846, 0.6846, 0.1446], ["Ga", "4a", 0, 0, 0.25], ["Ga", "8h", 0.4001, 0.9001, 0]], "relaxed_in": "r²SCAN", "starting_structure": "a guess, made by putting other elements into another crystal's structure, and relaxing or resizing it with learned potentials"}, "values": {"magnetic_order": "ferromagnetic", "kind_of_order_is_decided_in_this_method": true, "net_moment_μB_per_formula_unit": 0.79, "magnetisation_T": 0.028, "site_moments_μB": {"Ba1": 0.05, "Ba2": 0.05, "Ga1": -0.24}, "spin_polarisation_at_fermi_level_percent": 73, "list_of_orders": [{"order": "parallel spins", "energy_meV_per_magnetic_atom": 0}, {"order": "spins opposed in none of the Ga1–Ga1 pairs at 6.12 Å and half at 8.66 Å", "energy_meV_per_magnetic_atom": 13.3}, {"order": "spins opposed in none of the Ga1–Ga1 pairs at 6.12 Å and all at 8.66 Å", "energy_meV_per_magnetic_atom": 34}, {"order": "spins opposed in half of the Ga1–Ga1 pairs at 6.12 Å and none at 8.66 Å", "energy_meV_per_magnetic_atom": 50}]}, "ground_state": {"method": "r²SCAN", "program": "dft", "energy_above_hull_meV_per_atom": 24}, "notes_on_the_results": {"notes": ["By their coarse meshes of k-points, the list's energies can be several meV off.", "DFT often gives a metal weak moments that the real one lacks, so this one's may not be real.", "This is the lowest state found from nine collinear starts. The list's distances and energies, per magnetic atom, are from rougher runs with fewer k-points, on the structure relaxed from parallel spins. With the two compared states relaxed and with the full k-points, the best other state lies 5.0 meV per magnetic atom higher. Most of the moment lies outside the spheres of the atoms that count as magnetic, so these energies aren't couplings between those atoms' spins. The best other state turns over less often than the simplest orders do, as with two layers up and two down, or unevenly, as with one spin in four. Against parallel spins, the lowest of the simplest lies at +29 meV per magnetic atom with the full k-points. The list leaves out the state without moments, which lies at +50. The atoms that count as magnetic here are 1/3 of the Ga."]}}